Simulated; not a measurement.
{"series": "Ordered monolayers: R–COOH → RCOO* + ½ H₂; bare Ta(110); 4.35 molecules per nm²", "what_changes": "the tail", "about": "These values are gathered from the members' own records, and the series may have further members that aren't given here. A pair of members is compared in the methods that have both. The methods disagree on it if two put it in opposite orders, each by more than any stated margin, and it's otherwise too close to tell if one is within that margin. Signs are counted likewise. A percentage is null where the mean size is within the margin. Agreement between methods doesn't show that they're right.", "quantities": [{"quantity": "the energy of the equation, per molecule, in eV", "methods_and_checks": ["Plane-wave PAW DFT in VASP 6.6.1, at 0 K with no vibrations. rev-vdW-DF2 relaxed the structures, and r²SCAN+rVV10, optB88-vdW and BEEF-vdW are single points on those. These calculations missed our marks against measured monolayers, as their changes of work function are off by 69 to 87%, mostly too negative, and their energies are unchecked. A second, harder search of 55 random layers found a packing over 0.1 eV lower for 3 of them, by up to 0.3 eV (16%). It moved their changes of work function, which depend strongly on the packing, by about 0.14 eV (12%) on average, and by up to 1.6 eV."], "members": [{"member": "R = ethyl", "note": "A carboxylate has bent over, and binds through its carbon too, with two single C–O bonds. Its dipole is unlike the upright form's.", "rev-vdW-DF2": -3.41, "r²SCAN+rVV10": -3.82, "optB88-vdW": -3.47, "BEEF-vdW": -2.84}, {"member": "R = butyl", "note": "A carboxylate has bent over, and binds through its carbon too, with two single C–O bonds. Its dipole is unlike the upright form's.", "rev-vdW-DF2": -3.57, "r²SCAN+rVV10": -3.98, "optB88-vdW": -3.71, "BEEF-vdW": -2.99}, {"member": "R = pentafluorophenyl", "note": "A carboxylate has bent over, and binds through its carbon too, with two single C–O bonds. Its dipole is unlike the upright form's.", "rev-vdW-DF2": -3.69, "r²SCAN+rVV10": -4.22, "optB88-vdW": -3.94, "BEEF-vdW": -3.01}, {"member": "R = phenyl", "note": "A carboxylate has bent over, and binds through its carbon too, with two single C–O bonds. Its dipole is unlike the upright form's.", "rev-vdW-DF2": -3.61, "r²SCAN+rVV10": -4.03, "optB88-vdW": -3.75, "BEEF-vdW": -2.97}, {"member": "R = benzyl", "note": "A carboxylate has bent over, and binds through its carbon too, with two single C–O bonds. Its dipole is unlike the upright form's.", "rev-vdW-DF2": -3.63, "r²SCAN+rVV10": -4.07, "optB88-vdW": -3.79, "BEEF-vdW": -2.98}, {"member": "R = octyl", "note": "A carboxylate has bent over, and binds through its carbon too, with two single C–O bonds. Its dipole is unlike the upright form's.", "rev-vdW-DF2": -3.91, "r²SCAN+rVV10": -4.32, "optB88-vdW": -4.18, "BEEF-vdW": -3.3}, {"member": "R = 11-aminoundecyl", "note": "A carboxylate has bent over, and binds through its carbon too, with two single C–O bonds. Its dipole is unlike the upright form's.", "rev-vdW-DF2": -4.25, "r²SCAN+rVV10": -4.66, "optB88-vdW": -4.65, "BEEF-vdW": -3.61}, {"member": "R = 11-hydroxyundecyl", "note": "A carboxylate has bent over, and binds through its carbon too, with two single C–O bonds. Its dipole is unlike the upright form's.", "rev-vdW-DF2": -4.24, "r²SCAN+rVV10": -4.64, "optB88-vdW": -4.63, "BEEF-vdW": -3.61}, {"member": "R = undec-10-enyl", "note": "A carboxylate has bent over, and binds through its carbon too, with two single C–O bonds. Its dipole is unlike the upright form's.", "rev-vdW-DF2": -4.12, "r²SCAN+rVV10": -4.53, "optB88-vdW": -4.48, "BEEF-vdW": -3.5}, {"member": "R = undecyl", "note": "A carboxylate has bent over, and binds through its carbon too, with two single C–O bonds. Its dipole is unlike the upright form's.", "rev-vdW-DF2": -4.15, "r²SCAN+rVV10": -4.54, "optB88-vdW": -4.52, "BEEF-vdW": -3.52}, {"member": "R = 12,12,12-trifluorododecyl", "note": "A carboxylate has bent over, and binds through its carbon too, with two single C–O bonds. Its dipole is unlike the upright form's.", "rev-vdW-DF2": -4.3, "r²SCAN+rVV10": -4.73, "optB88-vdW": -4.73, "BEEF-vdW": -3.68}, {"member": "R = biphenyl-4-yl", "note": "A carboxylate has bent over, and binds through its carbon too, with two single C–O bonds. Its dipole is unlike the upright form's.", "rev-vdW-DF2": -3.93, "r²SCAN+rVV10": -4.36, "optB88-vdW": -4.21, "BEEF-vdW": -3.23}, {"member": "R = dodecyl", "note": "A carboxylate has bent over, and binds through its carbon too, with two single C–O bonds. Its dipole is unlike the upright form's.", "rev-vdW-DF2": -4.24, "r²SCAN+rVV10": -4.64, "optB88-vdW": -4.64, "BEEF-vdW": -3.6}, {"member": "R = octadecyl", "note": "A carboxylate has bent over, and binds through its carbon too, with two single C–O bonds. Its dipole is unlike the upright form's.", "rev-vdW-DF2": -4.74, "r²SCAN+rVV10": -5.11, "optB88-vdW": -5.34, "BEEF-vdW": -4.09}], "agreement": {"margin": 0.1, "all methods": {"on_each_member's_sign": {"agree": 14, "disagree": 0}, "on_each_pair's_order": {"agree": 72, "disagree": 0, "too_close_to_tell": 19}}, "r²SCAN+rVV10 against rev-vdW-DF2": {"on_each_member's_sign": {"agree": 14, "disagree": 0}, "on_each_pair's_order": {"agree": 74, "disagree": 0, "too_close_to_tell": 17}, "mean_difference": -0.419, "mean_absolute_difference_as_percent_of_the_mean_size": 10.5, "mean_absolute_difference_in_changes_between_members_as_percent_of_their_mean_size": 8.1}, "optB88-vdW against rev-vdW-DF2": {"on_each_member's_sign": {"agree": 14, "disagree": 0}, "on_each_pair's_order": {"agree": 75, "disagree": 0, "too_close_to_tell": 16}, "mean_difference": -0.304, "mean_absolute_difference_as_percent_of_the_mean_size": 7.6, "mean_absolute_difference_in_changes_between_members_as_percent_of_their_mean_size": 39.2}, "BEEF-vdW against rev-vdW-DF2": {"on_each_member's_sign": {"agree": 14, "disagree": 0}, "on_each_pair's_order": {"agree": 73, "disagree": 0, "too_close_to_tell": 18}, "mean_difference": 0.633, "mean_absolute_difference_as_percent_of_the_mean_size": 15.9, "mean_absolute_difference_in_changes_between_members_as_percent_of_their_mean_size": 9.0}}}, {"quantity": "the change of work function, in eV", "methods_and_checks": ["Plane-wave PAW DFT in VASP 6.6.1, at 0 K with no vibrations. rev-vdW-DF2 relaxed the structures, and r²SCAN+rVV10, optB88-vdW and BEEF-vdW are single points on those. These calculations missed our marks against measured monolayers, as their changes of work function are off by 69 to 87%, mostly too negative, and their energies are unchecked. A second, harder search of 55 random layers found a packing over 0.1 eV lower for 3 of them, by up to 0.3 eV (16%). It moved their changes of work function, which depend strongly on the packing, by about 0.14 eV (12%) on average, and by up to 1.6 eV."], "members": [{"member": "R = ethyl", "note": "A carboxylate has bent over, and binds through its carbon too, with two single C–O bonds. Its dipole is unlike the upright form's.", "rev-vdW-DF2": -1.62, "r²SCAN+rVV10": -1.81, "optB88-vdW": -1.55, "BEEF-vdW": -1.51}, {"member": "R = butyl", "note": "A carboxylate has bent over, and binds through its carbon too, with two single C–O bonds. Its dipole is unlike the upright form's.", "rev-vdW-DF2": -1.62, "r²SCAN+rVV10": -1.8, "optB88-vdW": -1.54, "BEEF-vdW": -1.53}, {"member": "R = pentafluorophenyl", "note": "A carboxylate has bent over, and binds through its carbon too, with two single C–O bonds. Its dipole is unlike the upright form's.", "rev-vdW-DF2": 0.43, "r²SCAN+rVV10": 0.28, "optB88-vdW": 0.52, "BEEF-vdW": 0.57}, {"member": "R = phenyl", "note": "A carboxylate has bent over, and binds through its carbon too, with two single C–O bonds. Its dipole is unlike the upright form's.", "rev-vdW-DF2": -1.16, "r²SCAN+rVV10": -1.29, "optB88-vdW": -1.09, "BEEF-vdW": -1.06}, {"member": "R = benzyl", "note": "A carboxylate has bent over, and binds through its carbon too, with two single C–O bonds. Its dipole is unlike the upright form's.", "rev-vdW-DF2": -1.4, "r²SCAN+rVV10": -1.57, "optB88-vdW": -1.32, "BEEF-vdW": -1.3}, {"member": "R = octyl", "note": "A carboxylate has bent over, and binds through its carbon too, with two single C–O bonds. Its dipole is unlike the upright form's.", "rev-vdW-DF2": -1.61, "r²SCAN+rVV10": -1.78, "optB88-vdW": -1.52, "BEEF-vdW": -1.52}, {"member": "R = 11-aminoundecyl", "note": "A carboxylate has bent over, and binds through its carbon too, with two single C–O bonds. Its dipole is unlike the upright form's.", "rev-vdW-DF2": -2.38, "r²SCAN+rVV10": -2.57, "optB88-vdW": -2.31, "BEEF-vdW": -2.26}, {"member": "R = 11-hydroxyundecyl", "note": "A carboxylate has bent over, and binds through its carbon too, with two single C–O bonds. Its dipole is unlike the upright form's.", "rev-vdW-DF2": -1.19, "r²SCAN+rVV10": -1.37, "optB88-vdW": -1.12, "BEEF-vdW": -1.09}, {"member": "R = undec-10-enyl", "note": "A carboxylate has bent over, and binds through its carbon too, with two single C–O bonds. Its dipole is unlike the upright form's.", "rev-vdW-DF2": -1.26, "r²SCAN+rVV10": -1.43, "optB88-vdW": -1.19, "BEEF-vdW": -1.17}, {"member": "R = undecyl", "note": "A carboxylate has bent over, and binds through its carbon too, with two single C–O bonds. Its dipole is unlike the upright form's.", "rev-vdW-DF2": -1.53, "r²SCAN+rVV10": -1.71, "optB88-vdW": -1.46, "BEEF-vdW": -1.43}, {"member": "R = 12,12,12-trifluorododecyl", "note": "A carboxylate has bent over, and binds through its carbon too, with two single C–O bonds. Its dipole is unlike the upright form's.", "rev-vdW-DF2": -0.34, "r²SCAN+rVV10": -0.51, "optB88-vdW": -0.27, "BEEF-vdW": -0.24}, {"member": "R = biphenyl-4-yl", "note": "A carboxylate has bent over, and binds through its carbon too, with two single C–O bonds. Its dipole is unlike the upright form's.", "rev-vdW-DF2": -1.22, "r²SCAN+rVV10": -1.35, "optB88-vdW": -1.15, "BEEF-vdW": -1.12}, {"member": "R = dodecyl", "note": "A carboxylate has bent over, and binds through its carbon too, with two single C–O bonds. Its dipole is unlike the upright form's.", "rev-vdW-DF2": -1.61, "r²SCAN+rVV10": -1.8, "optB88-vdW": -1.54, "BEEF-vdW": -1.52}, {"member": "R = octadecyl", "note": "A carboxylate has bent over, and binds through its carbon too, with two single C–O bonds. Its dipole is unlike the upright form's.", "rev-vdW-DF2": -1.6, "r²SCAN+rVV10": -1.78, "optB88-vdW": -1.52, "BEEF-vdW": -1.51}], "agreement": {"margin": 0.3, "all methods": {"on_each_member's_sign": {"agree": 12, "disagree": 0, "too_close_to_tell": 2}, "on_each_pair's_order": {"agree": 59, "disagree": 0, "too_close_to_tell": 32}}, "r²SCAN+rVV10 against rev-vdW-DF2": {"on_each_member's_sign": {"agree": 13, "disagree": 0, "too_close_to_tell": 1}, "on_each_pair's_order": {"agree": 59, "disagree": 0, "too_close_to_tell": 32}, "mean_difference": -0.17, "mean_absolute_difference_as_percent_of_the_mean_size": 12.5, "mean_absolute_difference_in_changes_between_members_as_percent_of_their_mean_size": 3.2}, "optB88-vdW against rev-vdW-DF2": {"on_each_member's_sign": {"agree": 13, "disagree": 0, "too_close_to_tell": 1}, "on_each_pair's_order": {"agree": 59, "disagree": 0, "too_close_to_tell": 32}, "mean_difference": 0.075, "mean_absolute_difference_as_percent_of_the_mean_size": 5.5, "mean_absolute_difference_in_changes_between_members_as_percent_of_their_mean_size": 1.1}, "BEEF-vdW against rev-vdW-DF2": {"on_each_member's_sign": {"agree": 13, "disagree": 0, "too_close_to_tell": 1}, "on_each_pair's_order": {"agree": 59, "disagree": 0, "too_close_to_tell": 32}, "mean_difference": 0.101, "mean_absolute_difference_as_percent_of_the_mean_size": 7.5, "mean_absolute_difference_in_changes_between_members_as_percent_of_their_mean_size": 2.1}}}]}